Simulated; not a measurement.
{"title": "Electromigration barriers: the Cu vacancy in CuAl", "crystal": {"formula": "CuAl", "structure": "space group C2/m", "space group": "C2/m (12)", "r²SCAN conventional cell's edges in Å, and its angles": [11.975, 4.066, 6.854, 90.0, 124.883, 90.0]}, "method": "Plane-wave PAW DFT in our DFT code, in a periodic cell of 100 sites, at the perfect crystal's lattice at 0 K, with no spin–orbit coupling or zero-point energy. The learned potential PET-MAD proposed the starting structures, and gives none of the values. Structures and vibrations are r²SCAN's, without spin, with 0.25 eV of Gaussian smearing and k-points about 0.26 Å⁻¹ apart. Energies are single points on an interpolated mesh that is three times as fine, extrapolated from 0.15 eV of smearing to none, each with a search for lower electronic and magnetic states at 0.34 Å⁻¹. PBEsol and RPBE take those structures, scaled to their own volumes of the crystal. The smooth cutoff's middle is 450 eV in r²SCAN and 360 eV in the others. Each energy is corrected to zero pressure, by r²SCAN's stress and bulk modulus. The vibrations of form 2, the saddle of hop 4 and the saddle of hop 8 were run separately, in 29 minutes on an H100, and aren't among its listed runs.", "lab_check": "This method missed its lab check. The main method differed from the measured values of 12 energies of vacancies' formation and migration by 12% on average; 5 elements' activation energies of self-diffusion by 3% on average; 5 elements' diffusion coefficients at high temperatures by a factor of 6.9 on average (all too low); 7 tracers' activation energies in compounds by 27% on average (5 too high); and 4 tracers' diffusion coefficients in compounds by a factor of 110 on average (all too low). Those are in Al, Co, Cu, Mo, MoSi2, Ni2Si, Ni3Al, NiAl, TiAl and W, and we found no firm value for Ru, Rh or Ir. Only the compounds' tracers were outside our limits. Compounds were taken as exactly stoichiometric, though a slight excess of one element can move their energies by more than these misses.", "our_tests": "In r²SCAN, in five or six crystals of high symmetry, cells of over twice the size moved 24 single defects' formation energies by 2% on average (0.13 eV at most), and 10 vacancies' barriers by 2% (0.08 eV). One of those cells' 9 searches for an interstitial missed its lowest form, by 0.2 eV. Denser k-points moved such energies by under 1% on average, and prefactors by up to threefold. A second search, on another potential, repeated 20 of 20 defects' barriers, and VASP's single points differed on 13 by under 1% on average (0.04 eV at most). A search can still miss a lower form or route. ", "about": "As this defect travels it carries 1 Cu atom the other way. A migration barrier is the highest saddle of the lowest route found on which the defect advances without end, over the lowest form that has the same atoms, which needn't lie on that route. How much it carries depends on its number too, so the activation energy adds its formation energy, with atoms taken from or given to the bulk. That is an effective energy at 300 °C, with the chemical potentials that the bulk's single defects set at the exact composition. Rates are from classical harmonic transition-state theory, with the forms in equilibrium with each other, and are poor for barriers under about 0.15 eV. All methods use r²SCAN's vibrations of all the free atoms, in which any mode under 1.0 THz counts as that, but for a saddle's unstable one. Diffusion is that of a walk on the listed hops. A hop with no prefactor of its own takes that of r²SCAN's limiting one, and a form with no vibrations of its own takes the entropy of r²SCAN's lowest. The walk's count of parallel paths can be threefold off. The temperatures stand for a working chip, an accelerated test and the hottest step in making its wiring, at zero pressure. The current's force isn't calculated here. Since a and c aren't at right angles, a route along either counts for both, by its component, and some other direction in their plane may have a higher barrier. Lengths are in Å, volumes in Å³, charges in e and moments in μB. Bader charges are rough, and are left out where the program found their basins unstable.", "search": {"about": "The potential tried hops of near atoms of either element into an empty site, and of two in a chain where one alone fell back. The defect had to stay within about 5 Å across, with at most three further misplaced atoms or empty sites. It sought no saddle over 7 eV. r²SCAN screened the likely hops by single points, and refined the lowest routes by climbing-image elastic bands.", "on the potential": {"forms": 225, "elastic bands": 691}, "in r²SCAN": {"single points": 54, "relaxations": 8, "elastic bands": 8}}, "effective formation energy of its lowest form, eV": {"r²SCAN": 0.41, "PBEsol": 0.38, "RPBE": 0.32, "spread": "0.08 eV, or 23% of their mean size"}, "supercell": [[2.0673, 10.164, 5.6228], [-2.0673, 10.164, -5.6228], [-11.975, 0.0, -0.0005]], "perfect crystal, in r²SCAN": {"Al": {"mean Bader charge": 1.52, "mean Bader volume": 8.84}, "Cu": {"mean Bader charge": -1.52, "mean Bader volume": 18.56}}, "forms, with energies over each method's lowest": [{"form": 1, "energy, eV": {"r²SCAN": 0.0, "PBEsol": 0.0, "RPBE": 0.0}, "in r²SCAN": {"parts": [{"part": "Cu vacancy", "site's multiplicity and symmetry": "4, m", "neighbours": {"Al": "1 at 2.38, 2 at 2.40, 3 at 2.52, 1 at 2.57", "Cu": "1 at 2.55, 2 at 2.64, 1 at 2.65, 1 at 3.08"}, "neighbours in the perfect cell": {"Al": "1 at 2.49, 2 at 2.53, 2 at 2.55, 1 at 2.61, 1 at 2.66", "Cu": "1 at 2.54, 2 at 2.62, 1 at 2.63, 1 at 3.10"}, "neighbours' mean Bader charges": {"Al": 1.42, "Cu": -1.85}}], "structure": {"elements, in order": "Al50Cu49", "positions": [[-4.0413, 8.1313, -2.8055], [-8.0622, 8.1311, -2.9313], [-11.9747, 8.1319, -2.5223], [-7.513, 8.1311, -0.0777], [-10.5273, 18.2954, 0.0316], [-1.9516, 14.2296, 2.8111], [-5.9235, 14.2138, 2.5923], [-9.9629, 14.2286, 3.0221], [-7.4372, 4.06, -0.023], [-10.5208, 14.2191, 0.0223], [-9.9966, 6.1347, -2.8112], [-2.0102, 6.1131, -3.0266], [-6.0449, 6.0976, -2.5969], [-1.434, 6.1074, -0.0223], [-4.5428, 16.265, 0.0329], [-1.9609, 10.1582, 2.8125], [-5.9446, 10.1616, 2.5879], [-9.965, 10.1538, 3.0255], [-5.372, 10.1647, 5.5938], [-10.4768, 10.0807, -0.0665], [-7.9572, 12.1895, 2.8032], [0.0614, 12.1951, 2.5914], [-3.9758, 12.193, 3.0253], [-1.4374, 2.0399, -0.0245], [-4.5362, 12.1959, 0.0223], [-1.9608, 6.1042, 2.8128], [-5.9445, 6.1007, 2.5885], [-9.9646, 6.1087, 3.0263], [-7.4391, 16.2616, -0.029], [-10.4757, 6.1819, -0.0671], [-7.9512, 8.1312, 2.807], [0.0467, 8.1312, 2.601], [-3.9804, 8.1315, 3.0355], [-1.4519, 18.2953, -0.0116], [-4.5587, 8.1313, 0.0296], [-4.019, 12.1967, -2.8118], [-7.991, 12.2126, -3.0304], [-12.0303, 12.1976, -2.6009], [-7.4372, 12.2024, -0.023], [-10.5208, 2.0435, 0.022], [-10.0246, 14.237, -2.819], [-2.0056, 14.2315, -3.031], [-6.0431, 14.2331, -2.5971], [-1.4373, 14.2227, -0.0242], [-4.5361, 4.0664, 0.0223], [-9.9967, 10.1278, -2.8108], [-2.0103, 10.1493, -3.0272], [-6.0452, 10.1647, -2.5971], [-1.434, 10.1549, -0.023], [-6.61, 10.1613, -5.5903], [-5.9904, 18.2951, 0.0095], [-5.9437, 8.1312, -4.2467], [-2.1461, 8.1312, -1.3484], [-10.2498, 8.1313, -4.3241], [-5.986, 14.2285, -0.0029], [-3.8338, 14.2273, 1.343], [-2.1362, 4.073, -1.346], [-9.7805, 4.0827, -1.2951], [-8.1792, 14.239, 1.2917], [0.0031, 16.2606, 0.0047], [-9.8253, 16.2623, 1.3574], [-8.1239, 6.079, -1.3605], [-3.7898, 6.1012, -1.2764], [-2.1962, 16.2606, 1.2839], [-5.9942, 10.162, 0.0007], [-3.8478, 10.1653, 1.3518], [-0.0791, 10.165, 4.2782], [-7.7127, 10.1678, 4.3452], [-8.2023, 10.1495, 1.2532], [0.0121, 12.177, -0.0015], [-9.8338, 12.1764, 1.3331], [-6.0706, 12.195, 4.27], [-1.7196, 12.1928, 4.3398], [-2.1908, 12.1901, 1.2821], [-5.9942, 6.1002, 0.001], [-3.8476, 6.0972, 1.3521], [-2.1461, 16.2614, -1.3443], [-9.7798, 16.2588, -1.277], [-8.2021, 6.1129, 1.2535], [0.0061, 8.1308, 0.0144], [-9.8473, 8.1311, 1.3699], [-6.0742, 8.1311, 4.2882], [-1.7241, 8.1311, 4.356], [-2.211, 8.1313, 1.2771], [-5.9861, 2.0338, -0.003], [-5.9014, 12.1989, -4.2798], [-2.1364, 12.1896, -1.3462], [-9.7805, 12.18, -1.295], [-10.2465, 12.1876, -4.3313], [0.0124, 4.0856, -0.0011], [-9.8336, 4.0863, 1.3332], [-8.1379, 14.2316, -1.3525], [-3.7868, 14.2336, -1.2829], [-2.1908, 4.0722, 1.2823], [0.0031, 0.002, 0.0038], [-11.8926, 10.1644, -4.2657], [-8.1246, 10.1832, -1.3601], [-3.7902, 10.1614, -1.277], [-4.2634, 10.166, -4.3392]]}}}, {"form": 2, "energy, eV": {"r²SCAN": 0.2, "PBEsol": 0.13, "RPBE": 0.14}, "in r²SCAN": {"parts": [{"part": "Cu vacancy", "site's multiplicity and symmetry": "4, m"}], "its vibrations' entropy over form 1's, with thermal expansion, in k": 0.9, "its share of these defects at 300 °C": 0.04}}, {"form": 3, "energy, eV": {"r²SCAN": 0.34, "PBEsol": 0.27, "RPBE": 0.26}, "in r²SCAN": {"parts": [{"part": "Cu vacancy", "site's multiplicity and symmetry": "2, 2/m"}]}}, {"form": 4, "energy, eV": {"r²SCAN": 0.71, "PBEsol": 0.71, "RPBE": 0.63}, "in r²SCAN": {"parts": [{"part": "Cu vacancy", "site's multiplicity and symmetry": "4, m"}, {"part": "Al on Cu's site", "site's multiplicity and symmetry": "4, m"}, {"part": "Cu on Al's site", "site's multiplicity and symmetry": "2, 2/m"}], "the parts' distances from each other, from an antisite's lattice site": [4.07, 2.55, 2.55]}}, {"form": 5, "energy, eV": {"r²SCAN": 0.85, "PBEsol": 0.91, "RPBE": 0.72}, "in r²SCAN": {"parts": [{"part": "Al vacancy", "site's multiplicity and symmetry": "2, 2/m"}, {"part": "Al on Cu's site", "site's multiplicity and symmetry": "4, m"}], "the parts' distances from each other, from an antisite's lattice site": [2.55]}}, {"form": 6, "energy, eV": {"r²SCAN": 1.03, "PBEsol": 1.06, "RPBE": 0.9}, "in r²SCAN": {"parts": [{"part": "Al vacancy", "site's multiplicity and symmetry": "4, m"}, {"part": "Al on Cu's site", "site's multiplicity and symmetry": "4, m"}, {"part": "Al on Cu's site", "site's multiplicity and symmetry": "4, m"}, {"part": "Cu on Al's site", "site's multiplicity and symmetry": "2, 2/m"}], "the parts' distances from each other, from an antisite's lattice site": [2.53, 2.53, 2.88, 4.07, 2.55, 2.55]}}, {"form": 7, "energy, eV": {"r²SCAN": 1.25, "PBEsol": 1.25, "RPBE": 1.06}, "in r²SCAN": {"parts": [{"part": "Al vacancy", "site's multiplicity and symmetry": "2, 2/m"}, {"part": "Al on Cu's site", "site's multiplicity and symmetry": "4, m"}, {"part": "Al on Cu's site", "site's multiplicity and symmetry": "4, m"}, {"part": "Cu on Al's site", "site's multiplicity and symmetry": "4, m"}], "the parts' distances from each other, from an antisite's lattice site": [2.55, 2.55, 2.88, 4.07, 2.53, 2.53], "other atoms far off any site, with that distance": [["Cu", 0.74]]}}, {"form": 8, "energy, eV": {"r²SCAN": 1.26, "PBEsol": 1.27, "RPBE": 1.07}, "in r²SCAN": {"parts": [{"part": "Cu vacancy", "site's multiplicity and symmetry": "4, m"}, {"part": "Al on Cu's site", "site's multiplicity and symmetry": "4, m"}, {"part": "Cu on Al's site", "site's multiplicity and symmetry": "4, m"}], "the parts' distances from each other, from an antisite's lattice site": [4.07, 2.53, 2.53]}}], "hops, with energies likewise": [{"hop": 1, "from form": 4, "to form": 6, "moves": ["Al goes 1.66 Å along about ⟨021⟩, from Al's site to Cu's site"], "saddle, eV": {"r²SCAN": 1.07, "PBEsol": 1.05, "RPBE": 0.91}}, {"hop": 2, "from form": 5, "to form": 1, "moves": ["Al goes 2.34 Å, from Cu's site to Al's site"], "saddle, eV": {"r²SCAN": 1.05, "PBEsol": 1.02, "RPBE": 0.85}}, {"hop": 3, "from form": 2, "to form": 1, "moves": ["Cu goes 2.69 Å, from Cu's site to Cu's site"], "saddle, eV": {"r²SCAN": 1.07, "PBEsol": 0.93, "RPBE": 0.84}}, {"hop": 4, "from form": 1, "to form": 3, "moves": ["Cu goes 2.55 Å along about ⟨10-2⟩, from Cu's site to Cu's site"], "saddle, eV": {"r²SCAN": 1.23, "PBEsol": 1.12, "RPBE": 0.95}, "r²SCAN Vineyard prefactor from form 1, THz": 11.0}, {"hop": 5, "from form": 8, "to form": 7, "moves": ["Al goes 2.06 Å, from Al's site to Cu's site"], "saddle, eV": {"r²SCAN": 1.45, "PBEsol": 1.38, "RPBE": 1.18}}, {"hop": 6, "from form": 1, "to form": 2, "moves": ["Cu goes 2.66 Å, from Cu's site to Cu's site"], "saddle, eV": {"r²SCAN": 1.47, "PBEsol": 1.33, "RPBE": 1.16}, "r²SCAN Vineyard prefactor from form 1, THz": 22.0}, {"hop": 7, "from form": 4, "to form": 5, "moves": ["Cu goes 2.53 Å, from Al's site to Cu's site"], "saddle, eV": {"r²SCAN": 1.48, "PBEsol": 1.48, "RPBE": 1.22}, "r²SCAN Vineyard prefactor from form 1, THz": 9.4}, {"hop": 8, "from form": 1, "to form": 8, "moves": ["Cu goes 2.39 Å along about ⟨02-1⟩, from Cu's site to Al's site", "Al goes 2.26 Å along about ⟨021⟩, from Al's site to Cu's site"], "saddle, eV": {"r²SCAN": 1.58, "PBEsol": 1.58, "RPBE": 1.35}, "r²SCAN Vineyard prefactor from form 1, THz": 3.6}], "directions": {"along a": {"the hops in one period of r²SCAN's route, each in some orientation and sense": [6, 3, 4, 4], "limiting hop": {"r²SCAN": 6, "PBEsol": 6, "RPBE": 6}, "migration barrier, eV": {"r²SCAN": 1.47, "PBEsol": 1.33, "RPBE": 1.16, "spread": "0.31 eV, or 24% of their mean size"}, "activation energy, with its formation, eV": {"r²SCAN": 1.88, "PBEsol": 1.71, "RPBE": 1.48, "spread": "0.40 eV, or 24% of their mean size"}, "r²SCAN migration volume": 2.6, "rates": {"r²SCAN unstable mode, i THz": 3.3, "r²SCAN Vineyard prefactor from form 1, in the fixed cell, THz": 22.0, "prefactor with thermal expansion, as used, THz": 62.0, "log10 of the passages over one such saddle each way, per second, over the number of defects in the lowest form": {"100 °C": {"r²SCAN": -6.1, "PBEsol": -4.2, "RPBE": -1.8, "spread": 4.3}, "300 °C": {"r²SCAN": 0.9, "PBEsol": 2.1, "RPBE": 3.6, "spread": 2.7}, "400 °C": {"r²SCAN": 2.8, "PBEsol": 3.8, "RPBE": 5.1, "spread": 2.3}}}, "log10 of the defect's own diffusion coefficient at 300 °C, in cm²/s": {"r²SCAN": -13.3, "PBEsol": -12.3, "RPBE": -10.7}, "limiting saddle, in r²SCAN": {"moving atoms": [{"element": "Cu", "off the straight line": 0.34, "neighbours": {"Al": "1 at 2.34, 1 at 2.37, 2 at 2.42", "Cu": "1 at 2.62, 1 at 2.66, 1 at 2.88"}, "Bader charge": -1.44, "Bader volume": 20.4}], "structure": {"elements, in order": "Al50Cu49", "positions": [[-4.0518, 8.1288, -2.8037], [-8.04, 8.2428, -3.1164], [-11.9811, 8.1208, -2.5444], [-7.1627, 8.2036, 0.2817], [-10.5397, 18.2848, 0.0404], [-1.9733, 14.2285, 2.8127], [-5.9437, 14.1284, 2.5632], [-9.9688, 14.241, 3.0224], [-7.4583, 4.1238, -0.1238], [-10.5126, 14.2239, 0.0159], [-9.8985, 6.0891, -2.8215], [-2.0159, 6.1062, -3.0339], [-6.2237, 6.1113, -2.5324], [-1.4711, 6.0972, -0.0291], [-4.5407, 16.2693, 0.0227], [-1.945, 10.1639, 2.8009], [-5.9573, 10.1415, 2.5772], [-9.976, 10.16, 3.0173], [-5.3711, 10.1658, 5.6017], [-10.517, 10.1038, -0.0517], [-7.9757, 12.1804, 2.8177], [0.0508, 12.2046, 2.5894], [-3.9728, 12.1696, 3.0292], [-1.4618, 2.019, -0.0294], [-4.5106, 12.2225, 0.0286], [-1.9557, 6.096, 2.8069], [-5.9583, 6.1353, 2.5606], [-9.9534, 6.0785, 3.0227], [-7.4433, 16.2642, -0.0483], [-10.6384, 6.0766, 0.0265], [-8.0191, 8.1317, 2.8756], [0.0761, 8.1134, 2.5743], [-3.978, 8.1314, 3.0217], [-1.4579, 18.2798, -0.0105], [-4.4762, 8.1379, 0.0142], [-4.0204, 12.1965, -2.8157], [-8.0024, 12.194, -3.0337], [-12.0232, 12.1978, -2.6089], [-7.4447, 12.1979, -0.0341], [-10.534, 2.025, 0.0262], [-10.0015, 14.2373, -2.8486], [-2.0023, 14.2251, -3.0374], [-6.0516, 14.239, -2.6119], [-1.4471, 14.2335, -0.0175], [-4.5494, 4.064, 0.0262], [-10.0101, 10.138, -2.798], [-2.0122, 10.153, -3.0364], [-6.044, 10.1806, -2.5876], [-1.4431, 10.1635, -0.03], [-6.6057, 10.1614, -5.6004], [-5.9899, 18.2972, -0.0424], [-5.9226, 8.1246, -4.2747], [-2.1431, 8.1279, -1.3631], [-10.2725, 8.127, -4.3594], [-5.991, 14.2334, -0.0333], [-3.8582, 14.2509, 1.3572], [-2.1556, 4.0645, -1.3526], [-9.7946, 4.0742, -1.3019], [-8.1745, 14.2372, 1.2921], [0.0007, 16.2532, 0.0136], [-9.8055, 16.2639, 1.3762], [-8.8279, 7.2577, -1.0542], [-3.8152, 6.0954, -1.3074], [-2.2277, 16.2574, 1.3215], [-5.9437, 10.2409, -0.0101], [-3.8365, 10.1791, 1.3597], [-0.0756, 10.1483, 4.2659], [-7.7123, 10.1658, 4.359], [-8.2094, 10.1896, 1.2846], [0.0088, 12.1936, -0.0089], [-9.8415, 12.1884, 1.3359], [-6.0764, 12.2133, 4.2725], [-1.7299, 12.1967, 4.3409], [-2.1893, 12.2025, 1.2788], [-5.9809, 6.0904, -0.0185], [-3.8352, 6.0895, 1.3496], [-2.1375, 16.2595, -1.3532], [-9.7777, 16.2518, -1.2798], [-8.2046, 6.1085, 1.2144], [-0.0177, 8.1334, 0.0052], [-9.8083, 8.1129, 1.271], [-6.0733, 8.1375, 4.269], [-1.7143, 8.1291, 4.3312], [-2.2034, 8.1367, 1.2913], [-5.9969, 2.0336, -0.002], [-5.9128, 12.191, -4.2712], [-2.1324, 12.201, -1.353], [-9.768, 12.1615, -1.2866], [-10.2414, 12.1945, -4.34], [-0.021, 4.0369, -0.0049], [-9.8191, 4.0634, 1.3146], [-8.1396, 14.2201, -1.3628], [-3.7856, 14.238, -1.2865], [-2.1967, 4.0552, 1.2822], [-0.0061, -0.0107, 0.0008], [-11.8941, 10.1575, -4.2668], [-8.1351, 10.0403, -1.304], [-3.7737, 10.1722, -1.2906], [-4.2643, 10.1566, -4.3421]]}}}, "along b": {"the hops in one period of r²SCAN's route, each in some orientation and sense": [6, 6], "limiting hop": {"r²SCAN": 6, "PBEsol": 6, "RPBE": 6}, "energies and rates": "the same as along a", "log10 of the defect's own diffusion coefficient at 300 °C, in cm²/s": {"r²SCAN": -14.1, "PBEsol": -13.1, "RPBE": -11.4}}, "along c": {"note": "In r²SCAN the lowest routes run no nearer than 55° to this direction, and count by their component. To go straight that way takes a higher hop.", "the hops in one period of r²SCAN's route, each in some orientation and sense": [6, 3, 4, 4], "limiting hop": {"r²SCAN": 6, "PBEsol": 6, "RPBE": 6}, "energies and rates": "the same as along a", "log10 of the defect's own diffusion coefficient at 300 °C, in cm²/s": {"r²SCAN": -13.8, "PBEsol": -12.7, "RPBE": -11.2}}}, "for reference, copper's vacancy, calculated alike": {"migration barrier, eV": {"r²SCAN": 0.81, "PBEsol": 0.82, "RPBE": 0.69}, "activation energy, with its formation, eV": {"r²SCAN": 1.96, "PBEsol": 2.07, "RPBE": 1.68}}, "run_times": ["r²SCAN relaxation of the crystal, and its stresses in each functional, in our DFT code (10 atoms): 344 s on 16 vCPUs (AMD EPYC).", "r²SCAN relaxation in our DFT code (100 atoms): 18 s on 16 vCPUs (AMD EPYC).", "r²SCAN single point, with a search for lower electronic states, in our DFT code (100 atoms): 215 s on 16 vCPUs (AMD EPYC).", "PBEsol single point, with a search for lower electronic states, in our DFT code, 17 runs (99 to 100 atoms): 11 to 19 s each on one H200.", "RPBE single point, with a search for lower electronic states, in our DFT code, 17 runs (99 to 100 atoms): 12 to 21 s each on one H200.", "r²SCAN vibrations in our DFT code, 5 runs (99 to 100 atoms): 30 to 657 s each on one H200.", "search for forms and paths on a learned potential (99 atoms): 4,357 s on 16 vCPUs (AMD EPYC).", "r²SCAN single points on proposed structures in our DFT code, 9 runs (99 atoms): 202 to 277 s each on 16 vCPUs (AMD EPYC).", "r²SCAN relaxation in our DFT code, 8 runs (99 atoms): 7 to 14 s each on one H200.", "r²SCAN climbing-image elastic band in our DFT code, 6 runs (99 atoms): 19 to 32 s each on one H200.", "r²SCAN climbing-image elastic band in our DFT code, 2 runs (99 atoms): 22 to 23 s each on one H100.", "r²SCAN single point, with a search for lower electronic states, in our DFT code, 16 runs (99 atoms): 16 to 27 s each on one H200."]}